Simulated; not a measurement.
{"property": "nucleation of a metal on a surface: a small cluster, flat against heaped", "metal": "Re", "atoms": 4, "substrate": "Ag(111)", "series": ["Re clusters on Ag(111), by the number of atoms", "Clusters of 4 atoms on Ag(111), by the metal", "Clusters of 4 Re atoms, by the substrate"], "slab": "The slab was cut from the bulk crystal, and its lowest 32 atoms are held. Its cell has 64 atoms.", "method": "Plane-wave PAW DFT, with a dipole correction, a 3×3 k-mesh and 0.15 eV of Gaussian smearing, from which the energies are extrapolated to none. r²SCAN+rVV10 (cutoff 450 eV) chose the structures. RPBE (420 eV) and PBEsol (420 eV) relaxed those again wherever they give a value, with no wider search. Each of these has its own lattice constant. In the DFT code each final energy had a search for lower electronic states with collinear spins, which doesn't try every magnetic order. There is no spin–orbit, zero-point or thermal term, and no vibrations were calculated. The free atom is in each method's lowest state, which needn't be the real atom's.", "search": "The learned potentials PET-MAD-S v1.6.0 and PET-OMat-S v1.0.0 (with D3) relaxed 200 random, grown and altered starts, and any that split or came within 4.3 Å of its periodic image was dropped. r²SCAN+rVV10 at 450 eV on a 2×2 k-mesh shifted off Γ began to relax 10 of their low structures, and went on with 5, of which 4 had the full settings. A potential also chose some of the relaxations' steps, but every structure here ends on DFT's own forces (at most 0.06 eV/Å, or 0.08 in the other relaxed methods).", "definitions": "A cluster is heaped if an atom sits on top of others, or stands over 1.2 Å above one and clearly further from the slab, so an upright one counts. Any other is called flat, and can be tilted, puckered or even three-dimensional. Either may be a saddle. One under which a bond of the slab has parted counts apart, as reacted. Reactions, alloying and defects weren't searched for. But for their difference, the energies are of the lower of flat and heaped, and a positive binding is a gain.", "known_errors": "This method missed our own marks against measurements. In r²SCAN+rVV10, dimers' binding on metals had a median error of 47% (0.09 eV; always guessing the measured median gives 34%), too strong in 6 of 14, with the right sign in 10 of 11 changes over 0.1 eV. Lone atoms' binding, nearly all on metals, had a median error of 26% (0.53 eV; always guessing the measured median gives 15%), too strong in 21 of 26, with the right sign in 48 of 62 changes over 0.1 eV. Whether the flat cluster of six is the lower gave the observed wetting in 50 of 59 pairs, and wrongly said 'wets' in 9 and 'does not wet' in 0, while guessing that metals alone are wetted gets 50. No nitride, silica or passivated face was among these. A search of twice the effort from another seed, on 25 random pairs of this sort, ended over 0.1 eV lower for 8 of 129 structures and as much higher for 1 (by at most 1.2 eV, or 11% of that one's binding against free atoms). It found 6 forms that the first hadn't, and missed 3. With a denser mesh (and a metal one layer thicker) or a wider sheet, the binding per atom of 12 clusters of four against free atoms moved by at most 0.09 eV (2%). Heaped less flat moved by at most 0.11 eV (10% of its mean size), but for one case whose new search missed the lowest heap, by 2.0 eV.", "energies_eV": {"heaped less flat, for the whole cluster (positive if flat is lower)": {"r²SCAN+rVV10": 0.93, "RPBE": 0.49, "PBEsol": 0.64}, "binding per atom, against lone adatoms": {"r²SCAN+rVV10": 2.51, "RPBE": 2.62, "PBEsol": 3.07}, "binding of the last atom, against a lone adatom": {"r²SCAN+rVV10": 3.8, "RPBE": 3.94, "PBEsol": 4.45}, "energy per atom over the bulk metal": {"r²SCAN+rVV10": 3.23, "RPBE": 2.98, "PBEsol": 3.25}, "binding per atom, against free atoms": {"r²SCAN+rVV10": 4.73, "RPBE": 4.07, "PBEsol": 5.54}, "binding against two clusters, of 2 and 2 atoms": {"r²SCAN+rVV10": 4.7, "RPBE": 4.56, "PBEsol": 4.88}}, "agreement_on_the_sign": {"heaped less flat, for the whole cluster (positive if flat is lower)": "all 3 methods agree", "binding per atom, against lone adatoms": "all 3 methods agree"}, "structures_in_r²SCAN+rVV10": {"surface_cell_ang": [[11.53, 0.0], [5.77, 9.99]], "flat": {"shape": "planar", "raised_atoms": 0, "distances_between_neighbours_ang": [2.3, 2.3, 2.32, 2.32, 2.92], "each_atom's_nearest_in_the_slab_ang": ["Ag 2.78, Ag 2.89, Ag 2.90", "Ag 2.74, Ag 2.87, Ag 2.94", "Ag 2.74, Ag 2.87, Ag 2.94", "Ag 2.75, Ag 2.75"], "heights_over_the_clean_slab's_highest_atom_but_H_ang": [2.28, 2.2, 2.2, 2.25], "largest_move_of_a_slab_atom_but_H_ang": 0.21, "bader_charge_e": 0.36, "atoms'_Hirshfeld_moments_muB": [-0.9, 1.4, 1.4, 0.6], "moment_of_the_cell_muB": 2.7, "work_function_eV": 4.48, "binding_within_the_cluster_lifted_off_and_frozen_eV": 11.67, "binding_of_that_frozen_cluster_to_the_slab_eV": 7.24, "distance_to_its_periodic_image_ang": 8.6, "atoms_from_its_middle_ang": ["Re -1.55 0.89 0.05", "Re -0.73 -1.26 -0.03", "Re 0.72 1.27 -0.03", "Re 1.56 -0.90 0.02"], "nearest_slab_atoms_ang": ["Ag -2.03 -2.25 -2.24", "Ag 0.94 2.88 -2.24", "Ag 2.44 0.38 -2.25", "Ag 0.89 -2.30 -2.26", "Ag -0.48 0.28 -2.44", "Ag -3.38 0.30 -2.11", "Ag -1.94 2.78 -2.11", "Ag 3.71 -2.14 -2.09"]}, "heaped": {"shape": "three-dimensional", "raised_atoms": 1, "distances_between_neighbours_ang": [2.26, 2.26, 2.31, 2.31, 2.78, 2.83], "each_atom's_nearest_in_the_slab_ang": ["Ag 2.75, Ag 2.75, Ag 2.89", "Ag 2.78, Ag 2.81, Ag 2.83", "Ag 2.78, Ag 2.81, Ag 2.83", "Ag 4.01"], "heights_over_the_clean_slab's_highest_atom_but_H_ang": [2.12, 2.16, 2.16, 3.91], "largest_move_of_a_slab_atom_but_H_ang": 0.19, "bader_charge_e": 0.46, "atoms'_Hirshfeld_moments_muB": [-0.3, -0.2, -0.2, 0.0], "moment_of_the_cell_muB": -0.7, "work_function_eV": 4.0, "binding_within_the_cluster_lifted_off_and_frozen_eV": 11.88, "binding_of_that_frozen_cluster_to_the_slab_eV": 6.1, "distance_to_its_periodic_image_ang": 8.8, "atoms_from_its_middle_ang": ["Re -1.27 -0.73 -0.47", "Re -0.37 1.39 -0.43", "Re 1.02 -1.02 -0.43", "Re 0.63 0.36 1.32"], "nearest_slab_atoms_ang": ["Ag -0.24 -1.91 -2.73", "Ag -1.78 0.74 -2.73", "Ag -0.23 3.25 -2.53", "Ag 2.70 -1.82 -2.53", "Ag 1.29 0.75 -2.62", "Ag -3.09 -1.79 -2.45"]}}, "lone_adatom": {"binding_against_the_free_atom_eV": {"r²SCAN+rVV10": 2.22, "RPBE": 1.44, "PBEsol": 2.47}, "in_r²SCAN+rVV10": {"each_atom's_nearest_in_the_slab_ang": ["Ag 2.71, Ag 2.72, Ag 2.72"], "heights_over_the_clean_slab's_highest_atom_but_H_ang": [2.08], "largest_move_of_a_slab_atom_but_H_ang": 0.07, "bader_charge_e": 0.22, "atoms'_Hirshfeld_moments_muB": [4.4], "moment_of_the_cell_muB": 4.7, "work_function_eV": 4.19}}, "free_atom's_unpaired_electrons": {"r²SCAN+rVV10": 5.0, "RPBE": 5.0, "PBEsol": 5.0}, "bulk_metal_cohesive_energy_eV": {"r²SCAN+rVV10": 7.96, "RPBE": 7.04, "PBEsol": 8.79}, "clean_slab_in_r²SCAN+rVV10": {"work_function_eV": 4.53}, "other_runs": "Those of the lone adatom, the clean slab and the other references are in this pair's record of two atoms, and each smaller cluster's in its own.", "run_times": ["search for a cluster's structures on the learned potential PET-MAD-S v1.6.0 (68 atoms): 338 s on 8 vCPUs (Intel Xeon).", "search for a cluster's structures on the learned potential PET-OMat-S v1.0.0 (68 atoms): 292 s on 8 vCPUs (AMD EPYC).", "r²SCAN+rVV10 points of a first look at a cluster (first steps chosen on PET-MAD-S v1.6.0, corrected to them), in the DFT code, 6 runs (68 atoms): 21 to 30 s each on one H100.", "r²SCAN+rVV10 points of a first look at a cluster (first steps chosen on PET-OMat-S v1.0.0, corrected to them), in the DFT code, 4 runs (68 atoms): 20 to 23 s each on one H100.", "r²SCAN+rVV10 points that relax a cluster (first steps chosen on PET-OMat-S v1.0.0, corrected to them), in the DFT code, 2 runs (68 atoms): 31 to 40 s each on one H100.", "r²SCAN+rVV10 points that relax a cluster, with the search for lower states (first steps chosen on PET-OMat-S v1.0.0, corrected to them), in the DFT code, 2 runs (68 atoms): 72 to 77 s each on one H100.", "r²SCAN+rVV10 points that relax a cluster, with the search for lower states (first steps chosen on PET-MAD-S v1.6.0, corrected to them), in the DFT code, 2 runs (68 atoms): 84 to 91 s each on one H100.", "RPBE points that relax a cluster, with the search for lower states (first steps chosen on PET-OMat-S v1.0.0, corrected to them), in the DFT code (68 atoms): 72 s on one H100.", "PBEsol points that relax a cluster, with the search for lower states (first steps chosen on PET-OMat-S v1.0.0, corrected to them), in the DFT code (68 atoms): 51 s on one H100.", "r²SCAN+rVV10 single points of a cluster lifted off its slab, with the search for lower states, in the DFT code, 2 runs (4 atoms): 14 to 17 s each on one H100.", "RPBE points that relax a cluster, with the search for lower states (first steps chosen on PET-MAD-S v1.6.0, corrected to them), in the DFT code (68 atoms): 41 s on one H100.", "PBEsol points that relax a cluster, with the search for lower states (first steps chosen on PET-MAD-S v1.6.0, corrected to them), in the DFT code (68 atoms): 36 s on one H100."]}